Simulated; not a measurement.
{"material": "Fm-3m Ni(110) on R3m GeTe(11-20)", "family": "metals on semiconductors and insulators", "design": {"substrate": "GeTe", "film": "Ni", "fit": 1}, "method": "One abrupt interface between two stoichiometric slabs in vacuum, at 0 K, with the film strained to the substrate. Indices are on the axes of each space group's standard setting. Each crystal was relaxed beforehand in r²SCAN+rVV10 in VASP. The learned potential PET-MAD ranked its faces and endings, and with D3 chose the arrangement, and but for magnetic metals and some other magnets set the film's thinning and inner displacements and each slab's far face, which DFT holds as they are. r²SCAN+rVV10 in our DFT code (PAW, 480 eV, dipole correction) relaxed up to 6 Å on each side of the interface, and the same atoms of each slab alone, for up to three pairs of endings. The values are those of the pair with the highest work of separation less the cost of its two cuts, which is the potential's less what the bare slabs gain in DFT. Band edges are those of the unstrained bulk crystals in HSE06, plus any spin–orbit shift, lined up by the atoms' potentials in each slab's middle, and followed to the interface along any field there. The spin–orbit shifts of GeTe are HSE06's own, on that build. They're how far the whole zone's edges move, against the mean potential, when the coupling is turned on.", "check_against_measurements": {"summary": "The barriers were compared with published measurements on 249 pairs, whatever face was measured and with a pair's two barriers related by its measured gap, and were 0.45 eV off for electrons and 0.53 for holes (root mean square), with the largest misses on wide gaps. Their differences between two substrates under one metal beat predicting none, though for electrons only narrowly without the gaps of over 5 eV, but those between two metals on one substrate didn't: they were 0.44 eV off against 0.38, though 70% of those measured at 0.2 eV or more had the right sign. The works were compared with those of 62 pairs, mostly from liquid drops on ceramics or glass and then raised by 28% (the median by which the solid metals' calculated surface energies exceed their liquids' measured surface tensions), and were 0.76 J/m² too high on average, most of all on nitrides, SiC and diamond, and their differences were worse than predicting none (1.04 against 0.54 J/m²). The dipole is unchecked. Where two metals' barriers were calculated to differ by 0.65 eV or more, the measured difference was typically a third of that, so a ranking of metals is the calculation's, and may not hold in real contacts. The 25 electron barriers that were calculated at 0.6 eV or less, with 1.5 eV or more for holes, were 0.5 eV too low on average. About a fifth of the library was added after this comparison: most of its magnets, ordered alloys and semimetals, every crystal of over 24 atoms, and those with Pr, Nd or a noble gas. Eleven electron barriers with those metals, seven of them Cr's, were then 0.77 eV off, or 0.43 without Cr on BN, which was 2.2 eV too low. Three more were stopped unfinished.", "properties": {"electron barrier": {"bar": "missed, with an error in a change of substrate of 0.63 eV, against a bar of 0.40 and 1.31 for predicting no change", "least_change_taken_as_resolved": "0.65 eV"}, "hole barrier": {"bar": "missed, with an error in a change of substrate of 0.80 eV, against a bar of 0.40 and 1.71 for predicting no change", "least_change_taken_as_resolved": "0.8 eV"}}, "failed": {"a barrier's change between two metals on one substrate": "an error of 0.44 eV, against a bar of 0.40 and 0.38 for predicting no change", "work of separation": "an error in a change of 1.04 J/m², against a bar of 0.45 and 0.54 for predicting no change"}}, "known_limit": "Against measurements of liquid metals on crystals with a gap, this method's works of separation did worse than predicting no change. They are those of ideal, clean faces, and can be many times the measured ones, above all on diamond, SiC and nitrides. Our DFT code often warns that a k-mesh, which is shifted off Γ, lacks the crystal's symmetry. For 107 bulk crystals with that warning, the HSE06 gaps were within 0.1 eV of VASP's. Its effect on the slabs is untested.", "warnings": ["Nothing tests how far the two crystals would react in time, or whether this interface could be grown. Other faces, endings or oxygen contents can give very different values."], "caution": "Some of these results are doubtful; see the notes after them.", "substrate": {"formula": "GeTe", "space_group": "R3m", "lattice_lengths_A": [4.177, 4.177, 10.751], "face": "(11-20)", "cells_in_the_ending": 1, "outer_planes_before_relaxing": "GeTe, GeTe at 2.1 Å", "on_the_relaxed_bare_face": "each element's outermost atom lies at a depth of 0.0 Å for Te and 0.2 Å for Ge", "hse06_gap_eV": 0.6, "r2scan_rvv10_gap_without_spin_orbit_coupling_eV": 0.55, "spin_orbit_coupling_included": true, "bare_ionisation_energy_eV": 4.68, "bare_electron_affinity_eV": 4.08}, "film": {"formula": "Ni", "space_group": "Fm-3m", "lattice_lengths_A": [3.469, 3.469, 3.469], "face": "(110)", "cells_in_the_ending": 1, "outer_planes_before_relaxing": "Ni, Ni at 1.2 Å, Ni at 2.5 Å", "note": "The lattice lengths are the unstrained crystal's, and the bare levels the strained film's.", "bare_work_function_eV": 4.3}, "fit": "3 cells of Ni(110) on 1 of GeTe(11-20), with [1-1-2] along [1-10-1], in 25.9 Å² and 52 atoms; the film is strained by +3.3% and −1.7% in the plane and −0.9% along its normal", "values": {"electron_barrier_eV": 0.35, "hole_barrier_eV": 0.25, "work_of_separation_J_per_m2": 2.86, "shortest_distance_across_A": 2.24, "interface_dipole_eV": -0.13}, "standard_errors": {}, "definitions": {"electron_barrier_eV": "The substrate's conduction edge less the Fermi level.", "hole_barrier_eV": "The Fermi level less the substrate's valence edge.", "work_of_separation_J_per_m2": "The energy to part the interface into two relaxed slabs, with the film still strained.", "shortest_distance_across_A": "The shortest distance between an atom of the substrate and one of the film.", "interface_dipole_eV": "How far joining raises the film's levels against the substrate's, from where a common vacuum level puts them."}, "search": ["the learned potential PET-MAD, with D3's dispersion, relaxed 32 placings, and has a work of separation of 3.43 J/m² for this one", "GeTe ends, before relaxing and in one cell of its face, in GeTe, GeTe at 2.1 Å", "in the search, ferromagnetic Ni kept its bulk's structure throughout"], "other_endings": [], "bonding": "shortest distance across 2.24 Å (Ni–Ge, the film's atom first); contacts within 1.17 times their covalent radii and 0.7 Å of both atoms' shortest: Ni–Ge 19.3 per nm² at 2.24–2.48 Å, Ni–Te 19.3 per nm² at 2.43–2.79 Å", "structure": {"cell_A": [[4.32, 0.0, 0.0], [0.281, 6.002, 0.0], [0.0, 0.0, 48.0]], "symbols": "Ge Te Ge Te Ge Te Ge Te Ge Te Ge Te Ge Te Ge Te Ge Te Ge Te Ge Te Ni Ni Ni Ni Ni Ni Ni Ni Ni Ni Ni Ni Ni Ni Ni Ni Ni Ni Ni Ni Ni Ni Ni Ni Ni Ni Ni Ni Ni Ni", "substrate_atoms": 22, "positions_from_the_learned_potential_A": [[4.02, 0.07, 7.48], [4.1, 2.76, 7.21], [2.08, 2.94, 9.09], [2.08, 5.78, 9.28], [4.23, 0.08, 11.56], [4.14, 2.79, 11.48], [2.28, 2.99, 13.54], [2.13, 5.79, 13.54], [4.58, 5.99, 15.63], [4.15, 2.79, 15.63], [2.28, 2.99, 17.72], [2.13, 5.79, 17.72], [4.58, 5.99, 19.81], [4.15, 2.79, 19.81], [2.28, 2.99, 21.89], [2.13, 5.79, 21.89], [4.5, 5.95, 24.04], [4.16, 2.78, 24.07], [2.24, 3.04, 26.07], [2.18, 5.79, 25.99], [1.52, 5.9, 28.73], [4.06, 3.46, 28.39], [4.19, 3.69, 40.79], [2.03, 3.69, 39.57], [4.19, 3.69, 38.36], [0.5, 1.69, 37.14], [4.19, 3.69, 35.93], [2.03, 3.69, 34.71], [4.19, 3.69, 33.5], [2.03, 3.69, 32.28], [4.19, 3.69, 31.06], [2.03, 3.69, 29.85], [1.41, 5.69, 40.79], [3.57, 5.69, 39.57], [1.41, 5.69, 38.36], [2.03, 3.69, 37.14], [1.41, 5.69, 35.93], [3.57, 5.69, 34.71], [1.41, 5.69, 33.5], [3.57, 5.69, 32.28], [1.41, 5.69, 31.06], [3.57, 5.69, 29.85], [2.66, 1.69, 40.79], [0.5, 1.69, 39.57], [2.66, 1.69, 38.36], [3.57, 5.69, 37.14], [2.66, 1.69, 35.93], [0.5, 1.69, 34.71], [2.66, 1.69, 33.5], [0.5, 1.69, 32.28], [2.66, 1.69, 31.06], [0.5, 1.69, 29.85]], "relaxed_positions_A": [[4.02, 0.07, 7.48], [4.1, 2.76, 7.21], [2.08, 2.94, 9.09], [2.08, 5.78, 9.28], [4.23, 0.08, 11.56], [4.14, 2.79, 11.48], [2.28, 2.99, 13.54], [2.13, 5.79, 13.54], [4.58, 5.99, 15.63], [4.15, 2.79, 15.63], [2.28, 2.99, 17.72], [2.13, 5.79, 17.72], [4.58, 5.99, 19.81], [4.15, 2.79, 19.81], [2.28, 2.99, 21.89], [2.13, 5.79, 21.89], [4.51, 5.99, 24.01], [4.17, 2.82, 24.02], [2.24, 3.1, 26.01], [2.15, 5.85, 25.99], [1.61, 5.96, 28.75], [4.06, 3.42, 28.34], [4.19, 3.68, 40.83], [2.03, 3.68, 39.61], [4.19, 3.68, 38.4], [0.5, 1.68, 37.18], [4.19, 3.68, 35.97], [2.03, 3.68, 34.74], [4.18, 3.68, 33.53], [2.01, 3.67, 32.28], [4.16, 3.66, 31.13], [1.96, 3.73, 29.76], [1.4, 5.68, 40.83], [3.56, 5.68, 39.61], [1.4, 5.68, 38.4], [2.03, 3.68, 37.18], [1.4, 5.68, 35.97], [3.57, 5.68, 34.75], [1.41, 5.68, 33.54], [3.58, 5.68, 32.28], [1.42, 5.69, 31.13], [3.69, 5.59, 29.71], [2.66, 1.68, 40.83], [0.5, 1.68, 39.61], [2.66, 1.68, 38.4], [3.56, 5.68, 37.18], [2.66, 1.68, 35.97], [0.49, 1.68, 34.75], [2.65, 1.68, 33.51], [0.49, 1.68, 32.31], [2.64, 1.66, 31.04], [0.44, 1.69, 29.89]], "largest_force_eV_per_A": 0.054}, "notes_on_the_results": {"warnings": ["The joined cell has rearranged, moving an atom of Ge in GeTe by 1.5 Å, and another search could end elsewhere.", "The comparison with measurements had no search of the whole zone, and took every spin–orbit shift from r²SCAN, so it doesn't test how the edges of GeTe are found here."]}, "run_times": ["structure search with the learned potential PET-MAD and D3 (52 atoms): 75 s on 16 vCPUs (AMD EPYC).", "r²SCAN+rVV10 potentials and edges of a bulk crystal in our DFT code (2 atoms): 11 s on 16 vCPUs (AMD EPYC).", "HSE06 band edges of a bulk crystal in our DFT code (2 atoms): 11 s on 16 vCPUs (AMD EPYC).", "r²SCAN+rVV10 relaxation of a slab in our DFT code, 3 runs (22 to 52 atoms): 51 to 1,257 s each on 16 vCPUs (AMD EPYC, Intel Xeon).", "r²SCAN+rVV10 single point of a slab in our DFT code, 3 runs (22 to 52 atoms): 46 to 2,264 s each on 16 vCPUs (AMD EPYC, Intel Xeon).", "HSE06 band edges of GeTe, at listed points and over the zone, in our DFT code (2 atoms): 11 s on 16 vCPUs (AMD EPYC).", "HSE06 band edges of GeTe over the zone, without and with spin–orbit coupling, each started from r²SCAN, in our DFT code (2 atoms): 110 s on 16 vCPUs (Intel Xeon)."]}